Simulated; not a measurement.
{"material": "amorphous Ge₃₂Sb₁₃Ga₆Se₄₉", "family": "chalcogenide glasses", "design": {"Ge": 32, "As": 0, "Sb": 13, "Si": 0, "Ga": 6, "chalcogens": {"Se": 100}}, "nominal_atomic_percent": {"Ge": 32, "Sb": 13, "Ga": 6, "Se": 49.0}, "method": "One small cell of this glass, which a learned potential quenched from the melt. r²SCAN-D3 in the DFT code relaxed the atoms without spin, in a cell whose volume the potential had set, and HSE06 was run on the result. A gap lies between a cell's highest filled and lowest empty levels at Γ. The gap without tail states leaves about four orbitals per hundred atoms out of each band. The formation energy is from the elements' crystals, with no correction. The quench is many orders of magnitude faster than any real melt's, and the glass has no hydrogen or pores, so a deposited film may be denser or lighter. This composition may crystallise or unmix when it is really melted. In tests r²SCAN-D3 lowered the potential's resting cells by 20 to 75 meV/atom, so the potential's structures are approximate.", "check_against_measurements": "None of these values has been checked against measurements.", "atoms_in_the_cell": {"Ga": 5, "Ge": 25, "Sb": 9, "Se": 38}, "shows_crystalline_order": false, "formation_energy_ev_per_atom": -0.187, "r2scan_gap_ev": 0.895, "r2scan_gap_without_tail_states_ev": 1.508, "hse06_gap_ev": 1.234, "hse06_gap_without_tail_states_ev": 1.872, "relaxation": {"converged": true, "steps": 14, "energy_change_ev": -1.915, "largest_force_left_ev_per_angstrom": 0.042}, "structure_from_the_learned_potential": {"cubic_cell_side_angstrom": 12.899, "positions_angstrom": {"Ga": [[8.957, 0.775, 9.747], [10.123, 6.676, 10.545], [7.463, 10.504, 8.402], [7.76, 3.421, 10.028], [11.312, 11.071, 3.8]], "Ge": [[0.463, 5.903, 5.238], [6.32, 12.708, 12.312], [6.532, 7.031, 0.708], [11.552, 3.59, 11.131], [0.549, 8.556, 10.529], [10.973, 10.849, 9.741], [5.133, 6.239, 6.186], [10.025, 12.367, 6.691], [12.413, 12.238, 1.976], [9.091, 8.558, 3.913], [1.938, 11.895, 2.317], [12.839, 9.409, 7.008], [4.349, 1.392, 9.89], [6.478, 4.13, 3.688], [3.822, 9.618, 4.717], [3.688, 3.518, 1.202], [8.82, 11.154, 1.271], [10.116, 4.927, 4.121], [11.549, 7.626, 1.536], [12.754, 2.47, 4.08], [0.079, 9.176, 0.034], [11.411, 3.672, 7.295], [5.603, 0.934, 7.793], [3.949, 6.682, 2.64], [3.743, 9.615, 8.619]], "Sb": [[2.611, 9.754, 0.858], [6.224, 2.517, 0.6], [1.76, 2.115, 9.499], [2.203, 5.842, 8.49], [7.88, 4.792, 1.481], [3.795, 4.334, 3.826], [0.5, 2.81, 0.231], [4.988, 0.208, 4.135], [6.617, 6.93, 10.189]], "Se": [[9.687, 9.983, 7.563], [11.722, 8.669, 3.927], [11.779, 11.227, 12.779], [4.616, 4.888, 8.173], [2.332, 11.606, 4.676], [7.315, 5.055, 5.687], [9.206, 8.535, 1.4], [1.841, 4.408, 10.698], [10.745, 5.477, 12.491], [2.907, 7.789, 10.276], [11.507, 1.547, 1.719], [0.619, 10.597, 9.171], [7.798, 2.015, 7.966], [5.964, 11.655, 6.933], [6.345, 11.049, 1.117], [8.536, 5.471, 9.009], [4.268, 12.293, 11.166], [4.107, 6.115, 0.328], [2.544, 8.575, 6.651], [12.324, 11.869, 5.847], [2.199, 8.265, 3.037], [5.54, 3.319, 10.987], [9.305, 2.335, 11.59], [11.152, 0.344, 8.901], [11.007, 5.987, 6.258], [0.884, 3.674, 6.419], [7.923, 11.682, 10.567], [12.054, 7.148, 9.176], [12.543, 4.811, 3.088], [8.57, 8.398, 11.05], [8.856, 11.136, 3.867], [10.45, 2.614, 5.159], [1.004, 0.812, 11.616], [3.389, 0.88, 2.065], [7.102, 1.766, 3.431], [6.123, 8.401, 8.068], [4.274, 1.862, 6.022], [6.009, 7.8, 3.02]]}}, "structure_relaxed_by_dft": {"cubic_cell_side_angstrom": 12.899, "positions_angstrom": {"Ga": [[8.957, 0.837, 9.521], [10.155, 6.747, 10.563], [7.427, 10.486, 8.202], [7.597, 3.492, 9.898], [11.402, 10.977, 3.782]], "Ge": [[0.62, 5.59, 5.487], [6.693, 0.026, 12.647], [6.938, 6.851, 0.69], [11.428, 3.556, 10.756], [0.568, 8.707, 10.546], [10.492, 10.718, 9.676], [5.191, 6.329, 5.983], [9.965, 12.349, 6.6], [12.4, 12.142, 1.891], [9.267, 8.44, 3.984], [1.97, 11.904, 2.238], [12.821, 9.528, 7.001], [4.418, 1.391, 9.952], [6.46, 4.244, 3.788], [3.792, 9.509, 4.704], [3.414, 3.811, 1.229], [8.657, 10.945, 1.242], [10.35, 4.936, 4.122], [11.679, 7.442, 1.574], [12.735, 2.258, 4.058], [0.184, 9.187, 0.105], [11.226, 3.632, 7.346], [5.548, 1.035, 7.725], [4.188, 6.696, 2.523], [3.53, 9.743, 8.629]], "Sb": [[2.824, 9.777, 0.825], [5.921, 2.536, 0.916], [1.729, 1.921, 9.765], [2.082, 5.696, 8.459], [7.938, 4.48, 1.596], [3.784, 4.522, 3.954], [0.049, 2.863, 0.063], [4.841, 0.119, 4.121], [6.684, 7.249, 10.529]], "Se": [[9.628, 9.847, 7.363], [11.904, 8.601, 3.88], [11.745, 11.177, 12.72], [4.529, 4.987, 7.931], [2.266, 11.452, 4.568], [7.403, 5.125, 5.756], [9.275, 8.31, 1.423], [1.97, 4.331, 10.708], [10.749, 5.376, 12.353], [2.825, 7.826, 10.211], [11.432, 1.453, 1.783], [0.57, 10.7, 9.177], [7.755, 2.161, 7.816], [5.943, 11.773, 6.837], [6.186, 11.134, 1.37], [8.328, 5.684, 9.157], [4.606, 12.431, 11.378], [4.191, 6.108, 0.247], [2.475, 8.585, 6.645], [12.271, 11.943, 5.824], [2.344, 8.243, 2.934], [5.437, 3.378, 10.931], [9.178, 2.395, 11.356], [11.105, 0.231, 8.787], [11.1, 5.985, 6.312], [0.802, 3.408, 6.841], [7.988, 11.672, 10.221], [12.081, 7.294, 9.193], [12.793, 4.67, 3.223], [8.802, 8.675, 10.988], [8.962, 11.011, 3.806], [10.466, 2.555, 5.086], [1.529, 0.902, 12.127], [3.3, 0.986, 2.183], [6.832, 1.803, 3.438], [5.95, 8.57, 8.261], [4.09, 1.818, 6.022], [6.196, 7.893, 2.82]]}}, "run_times": ["a learned potential's quench at 0.5 K/ps in LAMMPS, 4 melts to a run, 4 runs (400 atoms): 6,278 to 7,028 s each on 4 vCPUs (AMD EPYC).", "a learned potential's quench of 6 small cells in LAMMPS (82 atoms): 328 s on 4 vCPUs (AMD EPYC).", "r²SCAN-D3 relaxation, 6 runs (77 to 82 atoms): 137 to 348 s each on 16 vCPUs (AMD EPYC, Intel Xeon).", "r²SCAN-D3 single point, 6 runs (77 to 82 atoms): 13 to 20 s each on 16 vCPUs (AMD EPYC).", "HSE06 single point, 6 runs (77 to 82 atoms): 36 to 52 s each on 16 vCPUs (AMD EPYC)."]}